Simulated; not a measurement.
{"series": "Adsorption of compounds of Ti on bare GaN(10-10)", "what_changes": "the ligands", "about": "These values are gathered from the members' own records, and the series may have further members that aren't given here. A pair of members is compared in the methods that have both. The methods disagree on it if two put it in opposite orders, each by more than any stated margin, and it's otherwise too close to tell if one is within that margin. Signs are counted likewise. A percentage is null where the mean size is within the margin. Agreement between methods doesn't show that they're right.", "quantities": [{"quantity": "adsorption energy, in eV", "methods_and_checks": ["Plane-wave PAW DFT, with one adsorbate in a periodic slab's cell. A learned potential proposed the poses, r²SCAN+rVV10 relaxed the best, and the other functionals took its lowest structure, which they relaxed again on metals and left as it was elsewhere, so another form may be lower in them. Each value is for the lowest structure found in which the adsorbate stays whole, counted from the clean slab and the free adsorbate, and is negative for binding. A member that reacted in every start, or in effect in its lowest structure, is missing. Reactions weren't searched for and no barrier was calculated, so a member with no remark on a lower product may be only metastable too. Members can also differ in their cell, as each one's coverage shows, and unlike surfaces in their slab's thickness and in how fully they're ended."], "members": [{"member": "TiCl4", "note": "1.0 per nm²; Ti bonded to the surface's N at 1.95 Å, with 2 Ti–Cl bonds much stretched; its class is unchecked against measurements; its own record has a doubt", "r²SCAN+rVV10": -3.51, "rev-vdW-DF2": -3.02, "RPBE-D3": -3.11, "HSE06-D3": -3.89, "ωB97M-V": -3.59}, {"member": "Ti(NMe2)4", "note": "1.0 per nm²; Ti bonded to the surface's N at 2.02 Å, with 2 Ti–N bonds much stretched; its class is unchecked against measurements; its own record has a doubt", "r²SCAN+rVV10": -4.08, "rev-vdW-DF2": -3.45, "RPBE-D3": -3.64, "HSE06-D3": -4.29, "ωB97M-V": -4.33}, {"member": "Ti(OiPr)4", "note": "0.6 per nm²; Ti bonded to the surface's N at 2.00 Å; its class is unchecked against measurements", "r²SCAN+rVV10": -4.3, "rev-vdW-DF2": -3.65, "RPBE-D3": -3.68, "HSE06-D3": -4.57, "ωB97M-V": -4.57}], "agreement": {"margin": 0.05, "all methods": {"on_each_member's_sign": {"agree": 3, "disagree": 0}, "on_each_pair's_order": {"agree": 2, "disagree": 0, "too_close_to_tell": 1}}, "rev-vdW-DF2 against r²SCAN+rVV10": {"on_each_member's_sign": {"agree": 3, "disagree": 0}, "on_each_pair's_order": {"agree": 3, "disagree": 0}, "mean_difference": 0.59, "mean_absolute_difference_as_percent_of_the_mean_size": 14.9, "mean_absolute_difference_in_changes_between_members_as_percent_of_their_mean_size": 20.3}, "RPBE-D3 against r²SCAN+rVV10": {"on_each_member's_sign": {"agree": 3, "disagree": 0}, "on_each_pair's_order": {"agree": 2, "disagree": 0, "too_close_to_tell": 1}, "mean_difference": 0.487, "mean_absolute_difference_as_percent_of_the_mean_size": 12.3, "mean_absolute_difference_in_changes_between_members_as_percent_of_their_mean_size": 27.8}, "HSE06-D3 against r²SCAN+rVV10": {"on_each_member's_sign": {"agree": 3, "disagree": 0}, "on_each_pair's_order": {"agree": 3, "disagree": 0}, "mean_difference": -0.287, "mean_absolute_difference_as_percent_of_the_mean_size": 7.2, "mean_absolute_difference_in_changes_between_members_as_percent_of_their_mean_size": 21.5}, "ωB97M-V against r²SCAN+rVV10": {"on_each_member's_sign": {"agree": 3, "disagree": 0}, "on_each_pair's_order": {"agree": 3, "disagree": 0}, "mean_difference": -0.2, "mean_absolute_difference_as_percent_of_the_mean_size": 5.0, "mean_absolute_difference_in_changes_between_members_as_percent_of_their_mean_size": 24.1}}}]}